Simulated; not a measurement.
{"formula": "Ba3Ni4Ge4", "space_group": "Immm", "property": "plasma frequency and Fermi velocity", "method": {"name": "r²SCAN", "program": "The DFT code and BoltzTraP2 26.3.1", "known_error": "In our tests on 28 metals, its plasma frequencies missed the measured ones by 13% in the median and were mostly too high, most of all in the magnets Fe and FeSn, at 1.7 and 2.6 times the measured."}, "notes": ["BoltzTraP2 interpolated the bands from 1056 irreducible k-points. The sums over the Fermi surface are at 300 K, without spin–orbit coupling. The plasma frequency is Drude's, unscreened. All electrons are taken to have one mean free path λ, which isn't calculated. Correlations that make electrons heavier are left out."], "structure": {"cell": {"a": 4.255, "b": 4.624, "c": 24.258}, "sites": [["Ba", "2a", 0, 0, 0], ["Ba", "4j", 0.5, 0, 0.1489], ["Ni", "4i", 0, 0, 0.2482], ["Ni", "4j", 0.5, 0, 0.3968], ["Ge", "4i", 0, 0, 0.4477], ["Ge", "4j", 0.5, 0, 0.2936]], "relaxed_in": "r²SCAN", "starting_structure": "a guess, made by putting other elements into a known structure and scaling its cell"}, "values": {"plasma_frequency_eV": 2.7, "rms_fermi_velocity_1e5_m_per_s": 3.04, "resistivity_times_mean_free_path_1e-16_ohm_m2": 22.4, "lowest_plasma_frequency_eV": 1.98, "highest_plasma_frequency_eV": 3.33, "resistivity_times_mean_free_path_along_best_axis_1e-16_ohm_m2": 15.0, "resistivity_times_mean_free_path_along_worst_axis_1e-16_ohm_m2": 45.6}, "ground_state": {"method": "r²SCAN", "program": "dft", "energy_above_hull_meV_per_atom": 159, "magnetic_order": "none"}, "notes_on_the_results": {"notes": ["The plasma frequency is 3.33 eV along a, 2.63 along b and 1.98 along c, with a root mean square of 2.70. On their own k-mesh, these sums have 0.66 states per eV and atom at the Fermi level.", "The resistivity times λ is 15.0 × 10⁻¹⁶ Ω m² along a, 22.1 along b and 45.6 along c, with a harmonic mean of 22.4."]}, "run_times": {"this_property": ["r²SCAN single point with band energies, 7 runs (11 atoms, 200 k-points): from 21 s (bands at 320 k-points) to 38 s (bands at 1,056 k-points) on 16 vCPUs, summing to 3.0 min.", "BoltzTraP2, band interpolation and Boltzmann transport, 4 runs (11 atoms, 8 bands): from 3 s (75 irreducible k-points) to 9 s (1,056 irreducible k-points) on 4 vCPUs (AMD EPYC), summing to 18 s.", "Together these used 49 vCPU-minutes."]}}